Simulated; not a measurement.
{"title": "Ordered monolayers of R–SiMe₂(NMe₂) (R = pentafluorophenyl) on hydroxylated α-Al₂O₃(0001), with 15.3 bridging OH per nm²", "method": "Plane-wave PAW DFT in VASP 6.6.1, at 0 K with no vibrations. rev-vdW-DF2 relaxed the structures, and r²SCAN+rVV10, optB88-vdW and BEEF-vdW are single points on those. The three vdW-DFs use VASP's recommended PAW datasets at 500 eV, and r²SCAN+rVV10 harder ones at 600 eV. The single points have real-space projectors, a dipole correction and on a metal a finer mesh of k-points than the relaxations. Smearing is Gaussian, of 0.15 eV on a metal and otherwise 0.03, and energies are extrapolated to none. At each density, rigid molecules with extended chains were packed from random starts, the learned potential PET-MAD-S with D3 relaxed and varied the best of those, and DFT relaxed the lowest few. The free molecule is the lowest of up to four conformers, with its chain extended.", "known_errors": "This kind of calculation missed our marks against measured monolayers, each of which was compared at its measured density, or else at the one with the lowest energy per molecule. For 33 layers the change of work function was off by 0.5 to 0.6 eV (69 to 87%, by the functional), mostly too negative, which is about as poor as guessing one value. Only 8 of those were measured from a clean face, and there rev-vdW-DF2 was off by 0.4 eV (56%). The tilts of 22 were off by 23° (109%), mostly too large. The thicknesses of 13 were off by 18%, and the densities of 18 by 19%, both mostly too small. The energies are unchecked. A second, harder search of 55 random layers found a packing over 0.1 eV lower for 3 of them, by up to 0.3 eV (16%). It moved their changes of work function, which depend strongly on the packing, by about 0.14 eV (12%) on average, and by up to 1.6 eV. Finer k-points moved 16 layers' energies by at most 0.02 eV (0.3% on average). The layer is a perfect crystal with at most three molecules in its cell, on a flat face. So small a cell can space the heads unevenly, which overstates a layer's crowding. A real layer has disordered chains, domains and pinholes, and may rebuild the face, as thiolates do on Cu, Ag and Au by binding adatoms. The search started from the stated form of the head, with acidic protons free to move, so another form may be lower. No barrier to forming the layer, or to its falling apart, was calculated. The energies leave out the entropy that a gas loses on binding, and any solvent, so they don't by themselves say which density forms. ", "face": {"name": "hydroxylated α-Al₂O₃(0001), with 15.3 bridging OH per nm²", "made": "The slab was cut from the bulk crystal, with 4 Al–O₃–Al layers, of which the lowest is held. Each outer Al was replaced by three H. Its back is bare and relaxed. It keeps the lattice constants of r²SCAN+rVV10, and was relaxed again in each layer's own cell."}, "molecule": {"formula": "C₁₀H₁₂F₅NSi", "smiles": "CN(C)[Si](C)(C)c1c(F)c(F)c(F)c(F)c1F", "R": "pentafluorophenyl"}, "equation": "O–H* + R–SiMe₂(NMe₂) → O–SiMe₂R* + HNMe₂", "notation": "* marks what is on the face, and a negative energy is downhill from the clean face and the gas. A tilt is from the face's normal, and the thickness runs from the clean face's highest atom to each molecule's highest, both other than H, and is averaged over the cell's molecules. The change of work function is that of the vacuum level over the face, against that under the slab. It leaves out band bending.", "layers": [{"molecules_per_nm²": 3.41, "area_per_molecule_Å²": 29.3, "molecules_in_the_cell": 2, "k_points": "3×3", "energy_of_the_equation_per_molecule_eV": {"rev-vdW-DF2": 1.12, "r²SCAN+rVV10": 1.05, "optB88-vdW": 0.82, "BEEF-vdW": 1.56}, "energy_per_area_in_rev-vdW-DF2_eV_per_nm²": 3.8, "change_of_work_function_eV": {"rev-vdW-DF2": 2.8, "r²SCAN+rVV10": 2.86, "optB88-vdW": 2.82, "BEEF-vdW": 2.88}, "tilt_of_each_tail_degrees": [10, 38], "thickness_Å": 7.8, "each_molecule's_bonds_to_the_face_Å": ["Si–O 1.68", "Si–O 1.68"], "packings_relaxed_with_the_potential": 80, "DFT's_other_packings_above_it_eV_per_molecule": [0.03, 0.05], "notes_on_the_results": {"doubts": ["One of the face's O has moved by 1.1 Å under the layer, and the values include that change of the face."]}}, {"molecules_per_nm²": 2.56, "area_per_molecule_Å²": 39.1, "molecules_in_the_cell": 2, "k_points": "2×2", "energy_of_the_equation_per_molecule_eV": {"rev-vdW-DF2": -0.2, "r²SCAN+rVV10": -0.34, "optB88-vdW": -0.5, "BEEF-vdW": 0.13}, "energy_per_area_in_rev-vdW-DF2_eV_per_nm²": -0.5, "change_of_work_function_eV": {"rev-vdW-DF2": 1.49, "r²SCAN+rVV10": 1.52, "optB88-vdW": 1.51, "BEEF-vdW": 1.55}, "tilt_of_each_tail_degrees": [35, 33], "thickness_Å": 6.6, "each_molecule's_bonds_to_the_face_Å": ["Si–O 1.65", "Si–O 1.66"], "packings_relaxed_with_the_potential": 80, "DFT's_other_packings_above_it_eV_per_molecule": [0.01, 0.09]}, {"molecules_per_nm²": 2.04, "area_per_molecule_Å²": 48.9, "molecules_in_the_cell": 2, "k_points": "2×2", "energy_of_the_equation_per_molecule_eV": {"rev-vdW-DF2": -0.5, "r²SCAN+rVV10": -0.65, "optB88-vdW": -0.8, "BEEF-vdW": -0.24}, "energy_per_area_in_rev-vdW-DF2_eV_per_nm²": -1.0, "change_of_work_function_eV": {"rev-vdW-DF2": 0.97, "r²SCAN+rVV10": 1.0, "optB88-vdW": 0.98, "BEEF-vdW": 1.01}, "tilt_of_each_tail_degrees": [53, 40], "thickness_Å": 5.7, "each_molecule's_bonds_to_the_face_Å": ["Si–O 1.66", "Si–O 1.65"], "packings_relaxed_with_the_potential": 80, "DFT's_other_packings_above_it_eV_per_molecule": [0.01, 0.04]}], "between_the_densities": {"molecules_per_nm²_with_the_lowest_energy_per_molecule": {"rev-vdW-DF2": 2.04, "r²SCAN+rVV10": 2.04, "optB88-vdW": 2.04, "BEEF-vdW": 2.04}, "one_density_is_within_0.05_eV_of_the_lowest_in_every_method": true, "energy_of_each_added_molecule_eV": {"from 2.04 to 2.56 per nm²": {"rev-vdW-DF2": 1.0, "r²SCAN+rVV10": 0.9, "optB88-vdW": 0.7, "BEEF-vdW": 1.6}, "from 2.56 to 3.41 per nm²": {"rev-vdW-DF2": 5.1, "r²SCAN+rVV10": 5.2, "optB88-vdW": 4.8, "BEEF-vdW": 5.9}}, "note": "An added molecule's energy is a small difference between two layers, which magnifies their errors several times."}, "structure_of_one_layer": {"molecules_per_nm²": 2.04, "cell_Å": [[-9.881, 7.779, 0.0], [-2.695, -7.779, 0.0], [0.0, 0.0, 36.0]], "atoms_Å": ["Al -8.08 -1.56 1.00 held", "O -1.57 0.59 1.14 held", "O -4.21 -0.10 1.14 held", "O -6.79 -0.49 1.14 held", "Al -7.19 1.04 2.00 held", "Al -5.39 -1.04 2.30", "O -7.46 2.49 3.29", "O -8.30 0.06 3.30", "O -5.78 0.56 3.30", "Al -4.49 1.56 4.19", "Al -7.18 1.04 4.64", "O -8.71 1.68 5.47", "O -6.96 -0.58 5.53", "O -5.88 2.03 5.52", "Al -5.38 -1.07 6.45", "Al -8.11 -1.52 6.78", "O -5.59 0.57 7.92", "O -2.92 1.08 7.54", "H -2.70 1.20 8.48", "O -3.10 -6.23 7.67", "H -2.30 -5.66 7.66", "Al -8.98 3.11 1.00 held", "O -5.17 -2.52 1.14 held", "O -7.81 -3.21 1.14 held", "O -7.68 4.18 1.14 held", "Al -8.08 5.71 2.00 held", "Al -6.29 3.63 2.30", "O -11.06 -0.62 3.29", "O -9.20 4.73 3.30", "O -6.69 5.23 3.29", "Al -8.08 -1.56 4.18", "Al -8.09 5.71 4.63", "O -9.60 6.35 5.49", "O -7.86 4.07 5.49", "O -9.47 -1.07 5.49", "Al -6.28 3.64 6.43", "Al -9.00 3.13 6.74", "O -6.55 5.13 7.67", "H -6.19 4.85 8.53", "O -6.56 -1.98 7.61", "H -6.38 -1.80 8.54", "O -4.02 -1.55 7.69", "H -3.27 -0.91 7.69", "Al -3.59 -3.11 1.00 held", "O -9.66 -0.97 1.14 held", "O -9.60 6.12 1.14 held", "O -2.29 -2.04 1.14 held", "Al -2.69 -0.52 2.00 held", "Al -0.90 -2.59 2.30", "O -2.98 0.93 3.30", "O -3.81 -1.49 3.32", "O -1.30 -1.01 3.30", "Al -9.89 7.78 4.17", "Al -2.70 -0.52 4.66", "O -4.24 0.11 5.54", "O -2.47 -2.16 5.56", "O -1.38 0.48 5.48", "Al -0.87 -2.58 6.46", "Al -3.58 -3.10 6.84", "O -1.17 -1.09 7.63", "H -0.93 -1.33 8.55", "O -11.05 -0.48 7.61", "H -10.81 -0.31 8.53", "O -8.51 0.02 7.67", "H -7.78 0.68 7.68", "Al -4.49 1.56 1.00 held", "O -10.56 3.70 1.14 held", "O -3.32 -4.77 1.14 held", "O -5.89 -5.15 1.14 held", "Al -6.29 -3.63 2.00 held", "Al -4.49 -5.70 2.30", "O -6.56 -2.17 3.30", "O -4.71 3.18 3.30", "O -4.88 -4.11 3.30", "Al -3.59 -3.12 4.20", "Al -6.29 -3.63 4.64", "O -7.81 -2.98 5.49", "O -3.38 2.51 5.48", "O -4.97 -2.64 5.51", "Al -4.49 -5.70 6.41", "Al -4.51 1.58 6.80", "O -4.80 -4.22 7.61", "H -4.57 -4.48 8.52", "O -2.12 -3.51 7.95", "O -9.41 4.65 7.64", "H -8.66 5.28 7.71", "Al -2.69 -7.78 1.00 held", "O -6.07 2.15 1.14 held", "O -8.71 1.45 1.14 held", "O -11.28 1.07 1.14 held", "Al -1.80 -5.19 2.00 held", "Al -9.88 0.52 2.30", "O -2.08 -3.73 3.31", "O -2.91 -6.15 3.30", "O -10.28 2.12 3.29", "Al -8.97 3.11 4.16", "Al -1.79 -5.18 4.63", "O -3.29 -4.54 5.54", "O -11.46 0.96 5.48", "O -10.39 3.60 5.52", "Al -9.88 0.52 6.40", "Al -2.71 -7.76 6.77", "O -10.17 2.00 7.58", "H -9.84 1.70 8.45", "O -7.47 2.65 7.62", "H -7.33 2.89 8.55", "O -4.89 3.13 7.65", "H -6.82 -4.02 7.68", "Si -1.98 -3.75 9.59", "C -3.63 -4.15 10.41", "C -0.95 -5.17 10.25", "C -1.20 -2.28 10.62", "C 0.18 -2.06 10.76", "F 1.10 -2.85 10.14", "C 0.74 -1.06 11.56", "F 2.08 -0.89 11.60", "C -0.09 -0.27 12.34", "F 0.43 0.69 13.13", "C -1.46 -0.50 12.32", "F -2.27 0.22 13.12", "C -1.97 -1.48 11.47", "F -3.32 -1.65 11.53", "H -4.48 -3.49 10.19", "H -3.49 -4.15 11.50", "H -3.88 -5.20 10.13", "H -1.35 -6.14 9.92", "H 0.12 -5.09 10.03", "H -1.07 -5.13 11.35", "Si -5.49 0.67 9.57", "C -6.11 -0.89 10.40", "C -3.78 0.98 10.29", "C -6.46 2.10 10.52", "C -5.83 3.28 10.95", "F -4.69 3.75 10.36", "C -6.28 4.06 12.02", "F -5.61 5.17 12.39", "C -7.43 3.67 12.71", "F -7.89 4.41 13.73", "C -8.10 2.52 12.31", "F -9.21 2.14 12.98", "C -7.63 1.79 11.23", "F -8.37 0.70 10.88", "H -7.15 -1.17 10.16", "H -6.07 -0.76 11.50", "H -5.42 -1.72 10.16", "H -3.38 1.97 10.04", "H -3.87 0.94 11.39", "H -3.09 0.19 9.98"]}, "run_times": ["rev-vdW-DF2 relaxation of a molecule in VASP, with the learned potential PET-MAD-S choosing the steps, 2 runs (29 atoms): 878 to 1,075 s each on 32 vCPUs (AMD EPYC).", "single points of a molecule in VASP, in rev-vdW-DF2, optB88-vdW, BEEF-vdW (29 atoms): 715 s on 32 vCPUs (Intel Xeon).", "single points of a molecule in VASP, in r²SCAN+rVV10 (29 atoms): 631 s on 32 vCPUs (AMD EPYC).", "rev-vdW-DF2 relaxation of a molecule in VASP, with the learned potential PET-MAD-S choosing the steps (10 atoms): 458 s on 8 vCPUs (AMD EPYC).", "single points of a molecule in VASP, in rev-vdW-DF2, optB88-vdW, BEEF-vdW (10 atoms): 708 s on 8 vCPUs (AMD EPYC).", "single points of a molecule in VASP, in r²SCAN+rVV10 (10 atoms): 599 s on 8 vCPUs (AMD EPYC).", "search over packings with the learned potential PET-MAD-S and D3, 3 runs (104 to 148 atoms): 613 to 862 s each on 32 vCPUs (AMD EPYC, Intel Xeon).", "rev-vdW-DF2 relaxation in VASP, with the learned potential PET-MAD-S choosing the steps, 15 runs (66 to 148 atoms): 544 to 2,709 s each on 32 vCPUs (AMD EPYC, Intel Xeon).", "single points in VASP, in rev-vdW-DF2, optB88-vdW, BEEF-vdW, 6 runs (66 to 148 atoms): 495 to 2,089 s each on 32 vCPUs (AMD EPYC).", "single points in VASP, in r²SCAN+rVV10, 6 runs (66 to 148 atoms): 841 to 3,414 s each on 32 vCPUs (AMD EPYC, Intel Xeon).", "single points in VASP, in rev-vdW-DF2, with spin, 3 runs (104 to 148 atoms): 635 to 1,596 s each on 32 vCPUs (AMD EPYC)."]}